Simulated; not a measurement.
{"title": "P dissolved in Ti₂N, between its sites and at its vacancies", "series": ["Light impurities in Ti₂N, at N vacancies", "Light impurities in Ti₂N, at Ti vacancies", "Light impurities in Ti₂N, between the sites", "P in conducting nitrides, at vacancies", "P in conducting nitrides, between the sites"], "method": "Plane-wave PAW DFT in VASP 6.6.1, in a neutral periodic cell of the ideal crystal, of fixed size, with no spin–orbit coupling. The supercells have no spin, though PBEsol tested the guest's main structures for a moment. The learned potentials PET-MAD-S 1.6 and PET-OMat-S 1.0 proposed structures and shaped the optimiser's steps, and give none of the values. r²SCAN relaxed them with quicker settings: a coarse 2×2×2 k-mesh, a smearing of 0.2 eV, a cutoff of 400 eV, and softer PAW datasets, some with fewer semicore shells. Those also gave the guest's force constants, by central differences with the host held still. Its final energies are single points at 500 eV, with the recommended or harder datasets, on a 5×5×5 mesh in the coarse mesh's density (Harris's energy), extrapolated from a smearing of 0.1 eV to none. For those each structure was given any symmetry that it had within 0.1 Å, and stretched to those datasets' lattice, which was relaxed at 800 eV. r²SCAN+rVV10, PBEsol and RPBE gave single points at those structures on the coarse mesh, stretched to each one's own lattice (for r²SCAN+rVV10 only to first order, by the pressure), and take r²SCAN's correction for the mesh and its force constants. Each relaxed its own gases and elements.", "search": "Each potential relaxed the guest from starts all over the crystal and within 2.8 Å of each vacancy, and shook the lowest forms. Forms with a neighbour of another element in the vacancy, and the guest at that neighbour's site, were also sought. r²SCAN screened the unlike low ones by single points, and relaxed the likeliest. A lower form can be missed, and the guest meets no other defect or guest. Twenty random cases were searched again, harder and from another seed but with the same potentials. They gave no lower interstitial, and one trap that was 0.04 eV lower. ", "definitions": "A solution energy is that of putting one guest atom in the crystal, in the lowest form found, and is positive where that costs energy. It's static unless it has the zero-point energies, of the guest and the gas alone. At a vacancy the guest may take the empty site or lie beside it, and the removed atom joins its own pure element (N₂ gas; hexagonal close-packed Ti), so those energies are lower in a crystal that is poor in that element, and the sites are not for one equilibrium. A binding energy is that gained when an interstitial guest meets a vacancy that is already there. A solubility is the guests per host atom in equilibrium with 1 bar of each named gas, for an ideal gas and guests that don't meet. Above about −2 it only says how far the guest's activity must fall for the solution to be dilute, and any compound that the guest forms with the host would cap it. Values at a temperature count the guest's own harmonic vibrations and its equivalent places, but not the host's vibrations, expansion, melting or changes of phase, which can be worth a decade or two. A relaxation volume is the defect's swelling of the crystal at a fixed shape: the rise in the cell's pressure times its volume, over the bulk modulus for an even scaling of the perfect crystal. A free crystal's can differ much where the crystal is anisotropic or its atoms shift under pressure, and a small one even in sign. The strain energy is roughly what the even swelling would release, and hasn't been taken off.", "known_errors": "We found no sound measurement for this sort of guest and host, so these values are unchecked. In tests, a still finer mesh moved solution and binding energies by up to 0.07 eV (6%) in eight cases, harder datasets at 600 eV by up to 0.04 eV (1%) in six, and a self-consistent density moved five solution energies by up to 0.03 eV (1%). Seventeen metals' vacancies were within 3% of a second program's. The fine mesh's own correction can be 0.6 eV (20 to 60%), so the other methods, which borrow it, aren't wholly independent. The cell's size wasn't tested. Relaxation volumes come from the coarse mesh, and were up to 12% off for five interstitials, and probably about 20% for copper's vacancy, though one doubtful test gave 50%.", "doubts": ["Some of these results are doubtful; see the notes after them."], "host": {"name": "Ti₂N", "structure": "anti-rutile", "space_group": "P4_2/mnm (136)", "r²SCAN lattice constants, Å": [4.943, 4.943, 3.028], "r²SCAN bulk modulus, under a uniform stretch with no relaxation, GPa": 217, "supercell": "96 sites, about 12 Å or more from their images", "formation energy, eV per atom": {"r²SCAN": -1.45, "r²SCAN+rVV10": -1.51, "PBEsol": -1.47, "RPBE": -1.18}, "r²SCAN mean Bader charges, e": {"Ti": 1.01, "N": -2.02}}, "forms": {"as an interstitial": {"solution energy, eV": {"from P₂ gas": {"static": {"r²SCAN": -0.37, "r²SCAN+rVV10": -0.52, "PBEsol": -0.47, "RPBE": 0.04}, "with zero-point energies": {"r²SCAN": -0.31, "r²SCAN+rVV10": -0.46, "PBEsol": -0.41, "RPBE": 0.1}}, "from PH₃, leaving H₂": {"static": {"r²SCAN": 0.61, "r²SCAN+rVV10": 0.46, "PBEsol": 0.6, "RPBE": 0.85}, "with zero-point energies": {"r²SCAN": 0.45, "r²SCAN+rVV10": 0.3, "PBEsol": 0.45, "RPBE": 0.7}}}, "agreement": "r²SCAN, r²SCAN+rVV10, PBEsol and RPBE put the static solution energy from P₂ gas from -0.52 to 0.04 eV, a spread of 151% of r²SCAN's value, and differ on its sign.", "log₁₀ of the solubility in this form": {"under P₂": {"100 °C": {"r²SCAN": -0.3, "r²SCAN+rVV10": 1.8, "PBEsol": 1.2, "RPBE": -5.8}, "400 °C": {"r²SCAN": -2.2, "r²SCAN+rVV10": -1.1, "PBEsol": -1.4, "RPBE": -5.3}, "800 °C": {"r²SCAN": -3.1, "r²SCAN+rVV10": -2.4, "PBEsol": -2.6, "RPBE": -5.0}}, "under PH₃ and H₂": {"100 °C": {"r²SCAN": -6.6, "r²SCAN+rVV10": -4.6, "PBEsol": -6.5, "RPBE": -10.0}, "400 °C": {"r²SCAN": -3.3, "r²SCAN+rVV10": -2.2, "PBEsol": -3.3, "RPBE": -5.2}, "800 °C": {"r²SCAN": -1.6, "r²SCAN+rVV10": -0.9, "PBEsol": -1.6, "RPBE": -2.8}}}, "r²SCAN's lowest form": {"form": "The guest is on a site of N, 0.03 Å from its centre. An atom of N (3.9 Å from the guest) lies off the sites, or shares one.", "guest's nearest atoms' distances, Å": {"Ti": [2.25, 2.25, 2.27, 2.28, 2.29, 2.29]}, "guest's Bader charge, e": -2.2, "guest's Bader volume, Å³": 21.2, "quanta of the guest's vibrations, meV": [48, 59, 61], "relaxation volume, Å³": 16.7, "strain energy of the fixed cell, eV": 0.16, "atoms around the guest (x y z from it, Å)": "Ti -1.61 -1.57 0.01; Ti 1.67 1.51 0.03; Ti -1.00 1.10 1.73; Ti 1.04 -1.15 -1.68; Ti 1.04 -1.12 1.71; Ti -0.91 1.20 -1.73; N 0.04 -0.10 -3.09; N 0.02 -0.02 3.11"}}, "at the N vacancy": {"lone vacancy's formation energy, eV": {"r²SCAN": 4.51, "r²SCAN+rVV10": 4.68, "PBEsol": 4.7, "RPBE": 3.74}, "solution energy, with the making of the vacancy, eV": {"from P₂ gas": {"static": {"r²SCAN": 2.21, "r²SCAN+rVV10": 2.22, "PBEsol": 2.2, "RPBE": 1.9}, "with zero-point energies": {"r²SCAN": 2.26, "r²SCAN+rVV10": 2.28, "PBEsol": 2.27, "RPBE": 1.96}}, "from PH₃, leaving H₂": {"static": {"r²SCAN": 3.18, "r²SCAN+rVV10": 3.2, "PBEsol": 3.28, "RPBE": 2.7}, "with zero-point energies": {"r²SCAN": 3.02, "r²SCAN+rVV10": 3.04, "PBEsol": 3.13, "RPBE": 2.56}}}, "binding energy, eV": {"static": {"r²SCAN": 1.94, "r²SCAN+rVV10": 1.94, "PBEsol": 2.02, "RPBE": 1.89}, "with zero-point energies": {"r²SCAN": 1.94, "r²SCAN+rVV10": 1.94, "PBEsol": 2.02, "RPBE": 1.88}}, "agreement": "r²SCAN, r²SCAN+rVV10, PBEsol and RPBE put the static binding energy from 1.89 to 2.02 eV, a spread of 7% of r²SCAN's value.", "log₁₀ of the vacancies per host atom that would trap half of the guests": {"100 °C": {"r²SCAN": -25.7, "r²SCAN+rVV10": -25.8, "PBEsol": -26.9, "RPBE": -25.0}, "400 °C": {"r²SCAN": -14.1, "r²SCAN+rVV10": -14.1, "PBEsol": -14.7, "RPBE": -13.7}, "800 °C": {"r²SCAN": -8.7, "r²SCAN+rVV10": -8.7, "PBEsol": -9.1, "RPBE": -8.4}}, "in r²SCAN": {"form": "The guest is on a site of N, 0.0 Å from its centre.", "guest's nearest atoms' distances, Å": {"Ti": [2.25, 2.25, 2.28, 2.28, 2.28, 2.28]}, "guest's Bader charge, e": -2.22, "guest's Bader volume, Å³": 21.2, "quanta of the guest's vibrations, meV": [49, 60, 62], "relaxation volume, Å³": 14.8, "strain energy of the fixed cell, eV": 0.12, "atoms around the guest (x y z from it, Å)": "Ti 1.59 1.59 0.00; Ti -1.59 -1.59 0.00; Ti 1.06 -1.06 -1.71; Ti -1.06 1.06 -1.71; Ti 1.06 -1.06 1.71; Ti -1.06 1.06 1.71; N 0.00 0.00 -3.10; N 0.00 0.00 3.10"}}, "at the Ti vacancy": {"lone vacancy's formation energy, eV": {"r²SCAN": 3.83, "r²SCAN+rVV10": 3.98, "PBEsol": 4.06, "RPBE": 3.44}, "solution energy, with the making of the vacancy, eV": {"from P₂ gas": {"static": {"r²SCAN": 2.11, "r²SCAN+rVV10": 2.04, "PBEsol": 2.16, "RPBE": 2.23}, "with zero-point energies": {"r²SCAN": 2.14, "r²SCAN+rVV10": 2.07, "PBEsol": 2.19, "RPBE": 2.27}}, "from PH₃, leaving H₂": {"static": {"r²SCAN": 3.08, "r²SCAN+rVV10": 3.01, "PBEsol": 3.23, "RPBE": 3.04}, "with zero-point energies": {"r²SCAN": 2.9, "r²SCAN+rVV10": 2.83, "PBEsol": 3.06, "RPBE": 2.87}}}, "binding energy, eV": {"static": {"r²SCAN": 1.36, "r²SCAN+rVV10": 1.43, "PBEsol": 1.43, "RPBE": 1.25}, "with zero-point energies": {"r²SCAN": 1.38, "r²SCAN+rVV10": 1.45, "PBEsol": 1.45, "RPBE": 1.27}}, "agreement": "r²SCAN, r²SCAN+rVV10, PBEsol and RPBE put the static binding energy from 1.25 to 1.43 eV, a spread of 13% of r²SCAN's value.", "log₁₀ of the vacancies per host atom that would trap half of the guests": {"100 °C": {"r²SCAN": -19.0, "r²SCAN+rVV10": -20.0, "PBEsol": -19.9, "RPBE": -17.6}, "400 °C": {"r²SCAN": -10.8, "r²SCAN+rVV10": -11.3, "PBEsol": -11.3, "RPBE": -10.0}, "800 °C": {"r²SCAN": -7.0, "r²SCAN+rVV10": -7.3, "PBEsol": -7.3, "RPBE": -6.5}}, "in r²SCAN": {"form": "The guest is on a site of N, 0.65 Å from its centre. Site with no atom of its own within 0.7 Å: Ti (1.4 Å from the guest). An atom of N (2.8 Å from the guest) lies off the sites, or shares one.", "guest's nearest atoms' distances, Å": {"Ti": [2.31, 2.32, 2.34, 2.4, 2.68], "N": [2.84]}, "guest's Bader charge, e": -1.7, "guest's Bader volume, Å³": 23.2, "quanta of the guest's vibrations, meV": [28, 43, 55], "relaxation volume, Å³": 7.8, "strain energy of the fixed cell, eV": 0.03, "atoms around the guest (x y z from it, Å)": "Ti -1.53 0.51 1.65; Ti -1.49 0.52 -1.70; Ti 0.57 -1.59 1.62; Ti 0.52 -1.66 -1.66; Ti -1.88 -1.92 -0.02; N 2.15 -0.61 -1.74; N -0.42 -0.50 3.06; N -0.41 -0.53 -3.12; Ti 1.18 0.84 -2.93; N 2.10 2.02 1.53; Ti 1.08 0.96 2.97; N 2.14 2.09 -1.58"}}}, "notes_on_the_results": {"doubts": ["This crystal has empty places, and in the lowest interstitial at least one of its atoms has left its own site, which may take a high barrier. The values assume that such an atom stays near, though it may go off altogether and leave the guest with a vacancy. By the quicker settings, the guest in the undisturbed crystal lies about 0.6 eV higher, and would have a higher solution energy, a stronger binding to vacancies and perhaps a lower barrier, by up to that much."]}, "run_times": ["a perfect crystal, relaxed in r²SCAN in VASP, 3 runs (2 to 6 atoms): 251 to 733 s each on 32 vCPUs (AMD EPYC).", "a perfect crystal, relaxed in PBEsol in VASP, 2 runs (2 to 6 atoms): 151 to 274 s each on 32 vCPUs (AMD EPYC).", "a perfect crystal, relaxed in RPBE in VASP, 2 runs (2 to 6 atoms): 138 to 356 s each on 32 vCPUs (AMD EPYC).", "a perfect crystal, relaxed in r²SCAN+rVV10 in VASP, 2 runs (2 to 6 atoms): 262 to 599 s each on 32 vCPUs (AMD EPYC).", "a reference gas, relaxed in r²SCAN in VASP, with its vibrations, 4 runs (2 to 4 atoms): 186 to 377 s each on 16 vCPUs (AMD EPYC).", "a reference gas, relaxed in PBEsol in VASP, with its vibrations, 4 runs (2 to 4 atoms): 65 to 195 s each on 16 vCPUs (AMD EPYC, Intel Xeon).", "a reference gas, relaxed in RPBE in VASP, with its vibrations, 4 runs (2 to 4 atoms): 90 to 185 s each on 16 vCPUs (AMD EPYC).", "a reference gas, relaxed in r²SCAN+rVV10 in VASP, with its vibrations, 4 runs (2 to 4 atoms): 446 to 1,448 s each on 16 vCPUs (AMD EPYC).", "single points in r²SCAN and r²SCAN+rVV10 in VASP, with Bader charges by critic2, and r²SCAN's levels on the fine mesh, 10 runs (95 to 97 atoms): 3,357 to 10,764 s each on 32 vCPUs (AMD EPYC, Intel Xeon).", "a PBEsol single point in VASP, on the coarse mesh, 10 runs (95 to 97 atoms): 456 to 828 s each on 16 vCPUs (AMD EPYC, Intel Xeon).", "a RPBE single point in VASP, on the coarse mesh, 10 runs (95 to 97 atoms): 682 to 1,399 s each on 16 vCPUs (AMD EPYC).", "a search for forms and paths with the learned potential PET-MAD-S 1.6, which only proposes structures (97 atoms): 785 s on 8 vCPUs (AMD EPYC).", "a search for forms and paths with the learned potential PET-OMat-S 1.0, which only proposes structures (97 atoms): 756 s on 8 vCPUs (AMD EPYC).", "the choice of the next runs, with any further paths from the learned potential PET-MAD-S 1.6, 10 runs: 3 to 287 s each on 4 vCPUs (AMD EPYC, Intel Xeon).", "a r²SCAN single point in VASP, to screen a proposed structure, 58 runs (95 to 97 atoms): 442 to 1,208 s each on 16 vCPUs (AMD EPYC, Intel Xeon).", "a r²SCAN relaxation in VASP, with the guest's force constants, 5 runs (96 to 97 atoms): 1,735 to 2,881 s each on 32 vCPUs (AMD EPYC, Intel Xeon).", "a r²SCAN search for a saddle in VASP, with the guest's force constants and a descent to its ends, 6 runs (97 atoms): 1,442 to 12,627 s each on 32 vCPUs (AMD EPYC, Intel Xeon).", "PBEsol single points in VASP, with and without spin, 4 runs (96 to 97 atoms): 1,388 to 2,126 s each on 16 vCPUs (AMD EPYC, Intel Xeon).", "a search for single sites' forms with the learned potential PET-MAD-S 1.6, which only proposes structures, 2 runs (95 atoms): 283 to 437 s each on 4 vCPUs (AMD EPYC, Intel Xeon).", "a search for single sites' forms with the learned potential PET-OMat-S 1.0, which only proposes structures, 2 runs (95 atoms): 299 to 453 s each on 4 vCPUs (AMD EPYC).", "a r²SCAN relaxation in VASP, 2 runs (95 atoms): 684 to 1,169 s each on 32 vCPUs (AMD EPYC, Intel Xeon).", "a search for the guest's forms at a vacancy with the learned potential PET-MAD-S 1.6, which only proposes structures, 4 runs (96 atoms): 171 to 611 s each on 8 vCPUs (AMD EPYC, Intel Xeon).", "a search for the guest's forms at a vacancy with the learned potential PET-OMat-S 1.0, which only proposes structures, 2 runs (96 atoms): 149 to 174 s each on 8 vCPUs (AMD EPYC)."]}